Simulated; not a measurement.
{"material": "Pnnm RuAs₂(101) on Imma Zn₂SnO₄(001) [spinel (100)]", "family": "junctions of semiconductors and insulators", "design": {"substrate": "Zn2SnO4", "film": "RuAs2", "fit": 1}, "method": "One abrupt interface between two stoichiometric slabs in vacuum, at 0 K, with the film strained to the substrate. Indices are on the axes of each space group's standard setting. Each crystal was relaxed beforehand in r²SCAN+rVV10 in VASP. The learned potential PET-MAD ranked its faces and endings, and with D3 chose the arrangement, and but for magnetic metals and some other magnets set the film's thinning and inner displacements and each slab's far face, which DFT holds as they are. r²SCAN+rVV10 in our DFT code (PAW, 480 eV, dipole correction) relaxed up to 6 Å on each side of the interface, and the same atoms of each slab alone, for up to three pairs of endings. The values are those of the pair with the highest work of separation less the cost of its two cuts, which is the potential's less what the bare slabs gain in DFT. That pair's bare substrate is then looked up in a table, made once beforehand, of the slabs that this library's calculations relaxed for the same cut of that face. The lowest in the same cell and on the same k-mesh is taken, unless one on another mesh, or in a smaller cell that tiles this one, is clearly lower. Any with more paired anions is passed over. The table's slab is run as it stands, in this cell and on this k-mesh, and here it's 0.09 J/m² lower than the search's own. So the work of separation, the substrate's bare levels and the dipole are that slab's. The bare film is the search's own, and may not be its lowest. The field that carries the joined cell's band edges to the interface is still fitted with the search's own slab. Band edges are those of the unstrained bulk crystals in HSE06, plus any spin–orbit shift, lined up by the atoms' potentials in each slab's middle, and followed to the interface along any field there. The spin–orbit shifts of Zn₂SnO₄ and RuAs₂ are from r²SCAN in VASP.", "check_against_measurements": {"summary": "The valence offsets were compared with published measurements on 103 pairs, whatever face was measured, and the conduction offsets on 40, many of them derived from measured gaps. They were 0.91 and 0.93 eV off (root mean square). Half of the valence offsets were within 0.38 eV, but 19 missed by over 1 eV, and the worst by 3.9 eV. Sorted afterwards, those with a face that is said to be made neutral by a partly filled plane, or with a warning of a field, did no better than predicting no change, and those with a gap of over 6 eV were about 1.2 eV off. The work and the dipole are unchecked. About a fifth of the library was added after this comparison: most of its magnets, ordered alloys and semimetals, every crystal of over 24 atoms, and those with Pr, Nd or a noble gas.", "properties": {"valence offset": {"bar": "missed, with a mean error in a change of 0.92 eV, against a bar of 0.35 and 1.76 for predicting no change", "least_change_taken_as_resolved": "0.95 eV"}, "conduction offset": {"bar": "missed, with a mean error in a change of 0.70 eV, against a bar of 0.35 and 1.42 for predicting no change", "least_change_taken_as_resolved": "0.95 eV"}}}, "known_limit": "Our DFT code often warns that a k-mesh, which is shifted off Γ, lacks the crystal's symmetry. For 107 bulk crystals with that warning, the HSE06 gaps were within 0.1 eV of VASP's. Its effect on the slabs is untested.", "warnings": ["Zn₂SnO₄ is a small ordered cell, which stands for a crystal whose mixed atoms are usually disordered. Its gap and band edges may differ from a random one's by a few tenths of an eV.", "Nothing tests how far the two crystals would react in time, or whether this interface could be grown. Other faces, endings or oxygen contents can give very different values."], "caution": "Some of these results are doubtful; see the notes after them.", "substrate": {"formula": "Zn2SnO4", "space_group": "Imma", "lattice_lengths_A": [5.984, 6.236, 8.66], "face": "(001)", "cells_in_the_ending": 1, "outer_planes_before_relaxing": "Zn, Zn₂O₄ at 0.9 Å, Zn at 1.9 Å", "on_the_relaxed_bare_face": "each element's outermost atom lies at a depth of 0.0 Å for O, 0.3 Å for Zn and 2.9 Å for Sn", "hse06_gap_eV": 2.82, "r2scan_rvv10_gap_without_spin_orbit_coupling_eV": 1.53, "spin_orbit_coupling_included": true, "bare_ionisation_energy_eV": 6.52, "bare_electron_affinity_eV": 3.7}, "film": {"formula": "RuAs2", "space_group": "Pnnm", "lattice_lengths_A": [5.427, 6.193, 2.992], "face": "(101)", "cells_in_the_ending": 1, "outer_planes_before_relaxing": "As₂, Ru₂ at 0.4 Å, As₂ at 0.9 Å, As₂ at 2.6 Å", "on_the_relaxed_bare_face": "each element's outermost atom lies at a depth of 0.0 Å for As and 0.5 Å for Ru", "note": "The lattice lengths are the unstrained crystal's, and the bare levels the strained film's.", "hse06_gap_eV": 0.94, "r2scan_rvv10_gap_without_spin_orbit_coupling_eV": 0.62, "spin_orbit_coupling_included": true, "bare_ionisation_energy_eV": 5.26, "bare_electron_affinity_eV": 4.32}, "fit": "1 cell of RuAs₂(101) on 1 of Zn₂SnO₄(001), with [010] along [100], in 37.3 Å² and 138 atoms; the film is strained by +0.6% and −3.4% in the plane and +0.5% along its normal", "values": {"valence_offset_eV": 2.3, "conduction_offset_eV": 0.43, "work_of_separation_J_per_m2": 1.43, "shortest_distance_across_A": 1.89, "interface_dipole_eV": 1.04, "alignment": "staggered (type II), with the lower conduction edge in Zn₂SnO₄ and the higher valence edge in RuAs₂"}, "standard_errors": {"valence_offset_eV": 0.2, "conduction_offset_eV": 0.2, "interface_dipole_eV": 0.2}, "definitions": {"valence_offset_eV": "The film's valence edge less the substrate's.", "conduction_offset_eV": "The film's conduction edge less the substrate's.", "work_of_separation_J_per_m2": "The energy to part the interface into two relaxed slabs, with the film still strained.", "shortest_distance_across_A": "The shortest distance between an atom of the substrate and one of the film.", "interface_dipole_eV": "How far joining raises the film's levels against the substrate's, from where a common vacuum level puts them.", "standard_errors": "Rough allowances for tied endings, a field in a slab, charge in r²SCAN's bands or a semimetal's gap on the k-mesh. They aren't statistical, and leave out the method's own error."}, "search": ["the learned potential PET-MAD, with D3's dispersion, relaxed 32 placings of 2 pairs of endings, and has a work of separation of 1.51 J/m² for this one, against its own bare slabs", "Zn₂SnO₄ ends, before relaxing and in one cell of its face, in Zn, Zn₂O₄ at 0.9 Å, Zn at 1.9 Å", "RuAs₂ ends, before relaxing and in one cell of its face, in As₂, Ru₂ at 0.4 Å, As₂ at 0.9 Å, As₂ at 2.6 Å", "Zn₂SnO₄'s indices are on its ordered cell's axes, and its (001) is the (100) face of its parent spinel"], "other_endings": ["with Zn₂SnO₄ ending in Sn₂O₄, Zn at 1.2 Å, Zn₂O₄ at 2.2 Å, the search's own cells rank 0.16 J/m² behind in the same DFT, and that pair was taken no further"], "bonding": "shortest distance across 1.89 Å (As–O, the film's atom first); contacts within 1.17 times their covalent radii and 0.7 Å of both atoms' shortest: As–O 2.7 per nm² at 1.89 Å, Ru–O 2.7 per nm² at 2.46 Å, As–Zn 5.4 per nm² at 2.52–2.74 Å, Ru–Zn 2.7 per nm² at 2.58 Å", "structure": {"cell_A": [[5.984, 0.0, 0.0], [0.0, 6.236, 0.0], [0.0, 0.0, 61.44]], "symbols": "O O Sn Sn O O Zn O O Zn Zn O O Zn O O Sn Sn O O Zn O O Zn Zn O O Zn O O Sn Sn O O Zn O O Zn Zn O O Zn O O Sn Sn O O Zn O O Zn Zn O O Zn O O Sn Sn O O Zn O O Zn Zn O O Zn O O Sn Sn O O Zn O O Zn Zn O O Zn As As Ru Ru As As As As Ru Ru As As As As Ru Ru As As As As Ru Ru As As As As Ru Ru As As As As Ru Ru As As As As Ru Ru As As As As Ru Ru As As As As Ru Ru As As", "substrate_atoms": 84, "positions_from_the_learned_potential_A": [[4.64, 4.68, 6.75], [1.34, 4.68, 6.75], [5.98, 6.23, 6.96], [5.98, 3.12, 6.96], [1.32, 1.56, 6.81], [4.66, 1.56, 6.81], [2.99, 4.67, 7.93], [5.98, 0.1, 8.97], [5.98, 3.01, 8.97], [1.52, 1.56, 8.96], [4.45, 1.56, 8.95], [2.99, 3.03, 9.08], [2.99, 0.08, 9.08], [5.98, 4.68, 9.99], [1.6, 1.56, 11.13], [4.38, 1.56, 11.13], [2.99, 3.12, 11.13], [2.99, 6.24, 11.13], [4.38, 4.68, 11.17], [1.6, 4.68, 11.17], [0.0, 1.56, 12.36], [2.99, 3.22, 13.17], [2.99, 6.13, 13.17], [4.49, 4.68, 13.3], [1.5, 4.68, 13.3], [0.0, 6.13, 13.43], [0.0, 3.22, 13.43], [2.99, 1.56, 14.24], [4.59, 4.68, 15.46], [1.4, 4.68, 15.46], [0.0, 0.0, 15.46], [0.0, 3.12, 15.46], [1.4, 1.56, 15.47], [4.59, 1.56, 15.47], [2.99, 4.68, 16.69], [0.0, 0.11, 17.5], [0.0, 3.01, 17.5], [1.5, 1.56, 17.63], [4.49, 1.56, 17.63], [2.99, 3.01, 17.76], [2.99, 0.11, 17.76], [0.0, 4.68, 18.57], [1.59, 1.56, 19.79], [4.39, 1.56, 19.79], [2.99, 3.12, 19.79], [2.99, 0.0, 19.79], [4.39, 4.68, 19.8], [1.59, 4.68, 19.8], [0.0, 1.56, 21.02], [2.99, 3.22, 21.83], [2.99, 6.13, 21.83], [4.49, 4.68, 21.96], [1.5, 4.68, 21.96], [0.0, 6.13, 22.09], [0.0, 3.22, 22.09], [2.99, 1.56, 22.9], [4.59, 4.68, 24.12], [1.4, 4.68, 24.12], [0.0, 0.0, 24.12], [0.0, 3.12, 24.12], [1.4, 1.56, 24.13], [4.59, 1.56, 24.13], [2.99, 4.68, 25.35], [5.98, 0.11, 26.18], [5.98, 3.0, 26.18], [1.48, 1.55, 26.27], [4.49, 1.55, 26.26], [2.99, 3.0, 26.4], [2.98, 0.11, 26.42], [5.98, 4.67, 27.2], [1.6, 1.56, 28.5], [4.39, 1.55, 28.5], [3.01, 3.13, 28.41], [2.99, 6.23, 28.44], [4.41, 4.69, 28.48], [1.57, 4.67, 28.49], [0.0, 1.39, 29.73], [3.06, 3.34, 30.44], [2.93, 6.15, 30.5], [4.5, 4.69, 30.71], [1.35, 4.66, 30.59], [5.88, 6.03, 30.93], [0.11, 3.01, 30.94], [3.05, 1.63, 31.33], [4.97, 4.98, 54.69], [3.58, 1.86, 54.69], [2.84, 4.09, 54.17], [5.72, 0.98, 54.17], [0.59, 3.23, 54.04], [1.99, 0.11, 54.04], [4.98, 0.18, 52.09], [3.57, 3.3, 52.09], [2.77, 5.58, 51.64], [5.78, 2.47, 51.64], [0.58, 4.72, 51.24], [1.99, 1.61, 51.24], [4.99, 1.62, 49.49], [3.57, 4.75, 49.49], [2.78, 0.79, 49.04], [5.77, 3.91, 49.04], [0.57, 6.19, 48.59], [2.0, 3.08, 48.59], [4.99, 3.07, 46.86], [3.57, 6.2, 46.86], [2.78, 2.24, 46.41], [5.77, 5.36, 46.41], [0.57, 1.41, 45.95], [2.0, 4.54, 45.96], [4.99, 4.53, 44.23], [3.57, 1.42, 44.23], [2.78, 3.7, 43.78], [5.77, 0.58, 43.78], [0.57, 2.86, 43.32], [2.0, 5.99, 43.32], [4.99, 5.98, 41.6], [3.57, 2.87, 41.6], [2.78, 5.15, 41.15], [5.77, 2.03, 41.15], [0.57, 4.32, 40.69], [2.0, 1.21, 40.69], [4.99, 1.2, 38.96], [3.57, 4.32, 38.96], [2.78, 0.37, 38.51], [5.77, 3.48, 38.51], [0.57, 5.77, 38.06], [2.0, 2.66, 38.06], [4.99, 2.63, 36.33], [3.56, 5.75, 36.36], [2.79, 1.78, 35.89], [5.76, 4.92, 35.89], [0.56, 0.96, 35.4], [1.99, 4.06, 35.49], [4.98, 4.12, 33.68], [3.64, 0.98, 33.69], [2.76, 3.27, 33.35], [5.85, 0.13, 33.24], [0.55, 2.47, 32.72], [2.03, 5.49, 33.09]], "relaxed_positions_A": [[4.64, 4.68, 6.75], [1.34, 4.68, 6.75], [5.98, 6.23, 6.96], [5.98, 3.12, 6.96], [1.32, 1.56, 6.81], [4.66, 1.56, 6.81], [2.99, 4.67, 7.93], [5.98, 0.1, 8.97], [5.98, 3.01, 8.97], [1.52, 1.56, 8.96], [4.45, 1.56, 8.95], [2.99, 3.03, 9.08], [2.99, 0.08, 9.08], [5.98, 4.68, 9.99], [1.6, 1.56, 11.13], [4.38, 1.56, 11.13], [2.99, 3.12, 11.13], [2.99, 6.24, 11.13], [4.38, 4.68, 11.17], [1.6, 4.68, 11.17], [0.0, 1.56, 12.36], [2.99, 3.22, 13.17], [2.99, 6.13, 13.17], [4.49, 4.68, 13.3], [1.5, 4.68, 13.3], [0.0, 6.13, 13.43], [0.0, 3.22, 13.43], [2.99, 1.56, 14.24], [4.59, 4.68, 15.46], [1.4, 4.68, 15.46], [0.0, 0.0, 15.46], [0.0, 3.12, 15.46], [1.4, 1.56, 15.47], [4.59, 1.56, 15.47], [2.99, 4.68, 16.69], [0.0, 0.11, 17.5], [0.0, 3.01, 17.5], [1.5, 1.56, 17.63], [4.49, 1.56, 17.63], [2.99, 3.01, 17.76], [2.99, 0.11, 17.76], [0.0, 4.68, 18.57], [1.59, 1.56, 19.79], [4.39, 1.56, 19.79], [2.99, 3.12, 19.79], [2.99, 0.0, 19.79], [4.39, 4.68, 19.8], [1.59, 4.68, 19.8], [0.0, 1.56, 21.02], [2.99, 3.22, 21.83], [2.99, 6.13, 21.83], [4.49, 4.68, 21.96], [1.5, 4.68, 21.96], [0.0, 6.13, 22.09], [0.0, 3.22, 22.09], [2.99, 1.56, 22.9], [4.59, 4.68, 24.12], [1.4, 4.68, 24.12], [0.0, 0.0, 24.12], [0.0, 3.12, 24.12], [1.4, 1.56, 24.13], [4.59, 1.56, 24.13], [2.99, 4.68, 25.35], [5.98, 0.11, 26.16], [5.98, 3.01, 26.16], [1.48, 1.56, 26.3], [4.49, 1.55, 26.28], [2.99, 3.0, 26.39], [2.98, 0.11, 26.41], [5.97, 4.68, 27.22], [1.6, 1.57, 28.46], [4.4, 1.56, 28.46], [3.02, 3.14, 28.4], [2.99, 6.24, 28.44], [4.39, 4.7, 28.44], [1.57, 4.68, 28.47], [-0.0, 1.36, 29.74], [3.04, 3.36, 30.41], [2.93, 6.21, 30.47], [4.4, 4.74, 30.82], [1.31, 4.61, 30.58], [5.87, 5.97, 30.89], [0.14, 2.91, 30.99], [3.03, 1.67, 31.38], [4.98, 4.92, 54.76], [3.59, 1.8, 54.76], [2.85, 4.03, 54.23], [5.73, 0.92, 54.24], [0.59, 3.17, 54.11], [2.0, 0.05, 54.11], [4.99, 0.12, 52.16], [3.58, 3.24, 52.15], [2.78, 5.52, 51.71], [5.79, 2.41, 51.71], [0.59, 4.66, 51.3], [1.99, 1.55, 51.3], [4.99, 1.56, 49.56], [3.58, 4.69, 49.56], [2.79, 0.73, 49.11], [5.78, 3.85, 49.11], [0.58, 6.13, 48.65], [2.0, 3.02, 48.65], [4.99, 3.01, 46.93], [3.58, 6.14, 46.93], [2.79, 2.18, 46.48], [5.78, 5.3, 46.48], [0.58, 1.35, 46.02], [2.0, 4.48, 46.02], [4.99, 4.47, 44.29], [3.58, 1.36, 44.29], [2.79, 3.64, 43.84], [5.78, 0.52, 43.84], [0.58, 2.8, 43.39], [2.0, 5.93, 43.39], [4.99, 5.92, 41.66], [3.58, 2.81, 41.66], [2.79, 5.09, 41.21], [5.78, 1.97, 41.21], [0.58, 4.26, 40.76], [2.0, 1.15, 40.76], [4.99, 1.14, 39.03], [3.58, 4.26, 39.03], [2.79, 0.31, 38.58], [5.78, 3.42, 38.58], [0.58, 5.71, 38.12], [2.0, 2.6, 38.12], [4.99, 2.58, 36.39], [3.57, 5.69, 36.41], [2.79, 1.73, 35.95], [5.77, 4.86, 35.95], [0.57, 0.91, 35.47], [1.99, 4.01, 35.55], [4.99, 4.1, 33.72], [3.66, 0.97, 33.72], [2.76, 3.26, 33.4], [5.87, 0.1, 33.32], [0.55, 2.44, 32.78], [2.06, 5.47, 33.08]], "largest_force_eV_per_A": 0.073}, "notes_on_the_results": {"warnings": ["The slab of Zn₂SnO₄ carries a field, by which its levels are put 0.18 eV lower at the interface than in its middle. The values are less sure for that.", "The slab of RuAs₂ carries a field, by which its levels are put 0.15 eV lower at the interface than in its middle. The values are less sure for that.", "Alone, the slab of RuAs₂ has states deep in its gap, as a face that isn't fully reconstructed does. Its bare levels, the dipole and the work may therefore be far from a real surface's, and so may the line-up where the crystals hardly bond.", "In r²SCAN's narrower gaps the two crystals' bands overlap, so charge that passes between them may make the offsets too small.", "Alone, the slab of Zn₂SnO₄ has rearranged, moving an atom of Zn by 2.3 Å. Its bare levels are that slab's, and the work is measured against it.", "The method joins the film to the table's slab again only where under 0.5 J/m² of work is left, so this joined cell is the search's own, and may not be the lowest. A lower one would have a higher work, and could have another line-up and dipole.", "The comparison with measurements had each search's own bare slabs and joined cell, so it doesn't test a work that is found this way.", "The comparison with measurements had no search of the whole zone, and took every spin–orbit shift from r²SCAN, so it doesn't test how the edges of RuAs₂ are found here."]}, "run_times": ["structure search with the learned potential PET-MAD and D3 (138 atoms): 597 s on 16 vCPUs (AMD EPYC).", "r²SCAN+rVV10 potentials and edges of a bulk crystal in our DFT code, 2 runs (6 to 14 atoms): 9 to 10 s each on 16 vCPUs (AMD EPYC).", "HSE06 band edges of a bulk crystal in our DFT code, 2 runs (6 to 14 atoms): 8 to 15 s each on 16 vCPUs (AMD EPYC).", "r²SCAN+rVV10 relaxation of a slab in our DFT code, 5 runs (54 to 138 atoms): 96 to 2,298 s each on 16 vCPUs (AMD EPYC).", "r²SCAN+rVV10 single point of a slab in our DFT code, 5 runs (54 to 138 atoms): 48 to 246 s each on 16 vCPUs (AMD EPYC).", "r²SCAN+rVV10 single point of the table's slab in our DFT code (84 atoms): 36 s on 16 vCPUs (AMD EPYC).", "HSE06 band edges of Zn₂SnO₄, at listed points and over the zone, in our DFT code (14 atoms): 13 s on 16 vCPUs (Intel Xeon).", "HSE06 band edges of RuAs₂, at listed points and over the zone, in our DFT code (6 atoms): 20 s on 16 vCPUs (Intel Xeon)."]}